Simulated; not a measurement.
{"series": "Ordered monolayers: R = octyl; bare rutile TiO₂(110); 2.61 molecules per nm²", "what_changes": "the head", "about": "These values are gathered from the members' own records, and the series may have further members that aren't given here. A pair of members is compared in the methods that have both. The methods disagree on it if two put it in opposite orders, each by more than any stated margin, and it's otherwise too close to tell if one is within that margin. Signs are counted likewise. A percentage is null where the mean size is within the margin. Agreement between methods doesn't show that they're right.", "quantities": [{"quantity": "the energy of the equation, per molecule, in eV", "methods_and_checks": ["Plane-wave PAW DFT in VASP 6.6.1, at 0 K with no vibrations. rev-vdW-DF2 relaxed the structures, and r²SCAN+rVV10, optB88-vdW and BEEF-vdW are single points on those. These calculations missed our marks against measured monolayers, as their changes of work function are off by 69 to 87%, mostly too negative, and their energies are unchecked. A second, harder search of 55 random layers found a packing over 0.1 eV lower for 3 of them, by up to 0.3 eV (16%). It moved their changes of work function, which depend strongly on the packing, by about 0.14 eV (12%) on average, and by up to 1.6 eV."], "members": [{"member": "R–COOH → RCOO* + H*", "rev-vdW-DF2": -2.21, "r²SCAN+rVV10": -2.44, "optB88-vdW": -2.57, "BEEF-vdW": -1.74}, {"member": "R–OH → RO* + H*", "rev-vdW-DF2": -1.68, "r²SCAN+rVV10": -1.82, "optB88-vdW": -2.03, "BEEF-vdW": -1.23}, {"member": "R–PO(OH)₂ → RPO₃H* + H*", "rev-vdW-DF2": -3.14, "r²SCAN+rVV10": -3.44, "optB88-vdW": -3.55, "BEEF-vdW": -2.4}, {"member": "R–SH → RS* + H*", "rev-vdW-DF2": -1.43, "r²SCAN+rVV10": -1.57, "optB88-vdW": -1.76}, {"member": "R–SO₃H → RSO₃* + H*", "rev-vdW-DF2": -2.73, "r²SCAN+rVV10": -3.02, "optB88-vdW": -3.13, "BEEF-vdW": -2.2}]}, {"quantity": "the change of work function, in eV", "methods_and_checks": ["Plane-wave PAW DFT in VASP 6.6.1, at 0 K with no vibrations. rev-vdW-DF2 relaxed the structures, and r²SCAN+rVV10, optB88-vdW and BEEF-vdW are single points on those. These calculations missed our marks against measured monolayers, as their changes of work function are off by 69 to 87%, mostly too negative, and their energies are unchecked. A second, harder search of 55 random layers found a packing over 0.1 eV lower for 3 of them, by up to 0.3 eV (16%). It moved their changes of work function, which depend strongly on the packing, by about 0.14 eV (12%) on average, and by up to 1.6 eV."], "members": [{"member": "R–COOH → RCOO* + H*", "rev-vdW-DF2": -1.42, "r²SCAN+rVV10": -1.45, "optB88-vdW": -1.42, "BEEF-vdW": -1.33}, {"member": "R–OH → RO* + H*", "rev-vdW-DF2": -1.35, "r²SCAN+rVV10": -1.33, "optB88-vdW": -1.34, "BEEF-vdW": -1.28}, {"member": "R–PO(OH)₂ → RPO₃H* + H*", "rev-vdW-DF2": -1.19, "r²SCAN+rVV10": -1.19, "optB88-vdW": -1.19, "BEEF-vdW": -1.12}, {"member": "R–SH → RS* + H*", "rev-vdW-DF2": -0.74, "r²SCAN+rVV10": -0.69, "optB88-vdW": -0.74, "BEEF-vdW": -0.67}, {"member": "R–SO₃H → RSO₃* + H*", "rev-vdW-DF2": -1.09, "r²SCAN+rVV10": -1.09, "optB88-vdW": -1.09, "BEEF-vdW": -0.99}], "agreement": {"margin": 0.3, "all methods": {"on_each_member's_sign": {"agree": 5, "disagree": 0}, "on_each_pair's_order": {"agree": 5, "disagree": 0, "too_close_to_tell": 5}}, "r²SCAN+rVV10 against rev-vdW-DF2": {"on_each_member's_sign": {"agree": 5, "disagree": 0}, "on_each_pair's_order": {"agree": 5, "disagree": 0, "too_close_to_tell": 5}, "mean_difference": 0.008, "mean_absolute_difference_as_percent_of_the_mean_size": 1.7, "mean_absolute_difference_in_changes_between_members_as_percent_of_their_mean_size": 11.1}, "optB88-vdW against rev-vdW-DF2": {"on_each_member's_sign": {"agree": 5, "disagree": 0}, "on_each_pair's_order": {"agree": 5, "disagree": 0, "too_close_to_tell": 5}, "mean_difference": 0.002, "mean_absolute_difference_as_percent_of_the_mean_size": 0.2, "mean_absolute_difference_in_changes_between_members_as_percent_of_their_mean_size": 1.2}, "BEEF-vdW against rev-vdW-DF2": {"on_each_member's_sign": {"agree": 5, "disagree": 0}, "on_each_pair's_order": {"agree": 5, "disagree": 0, "too_close_to_tell": 5}, "mean_difference": 0.08, "mean_absolute_difference_as_percent_of_the_mean_size": 6.9, "mean_absolute_difference_in_changes_between_members_as_percent_of_their_mean_size": 4.9}}}]}